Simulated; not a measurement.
{"series": "Thermal ALD from TiI4 and SiH2I2", "what_changes": "the film or its face", "about": "These values are gathered from the members' own records, and the series may have further members that aren't given here. A pair of members is compared in the methods that have both. The methods disagree on it if two put it in opposite orders, each by more than any stated margin, and it's otherwise too close to tell if one is within that margin. Signs are counted likewise. A percentage is null where the mean size is within the margin. Agreement between methods doesn't show that they're right.", "quantities": [{"quantity": "the width of the film's window of self-limited growth up to 400 °C, in K (25 for each temperature in it)", "methods_and_checks": ["Our own mean-field simulations of thermal ALD on one face of the film, every 25 °C from 50 to 650 °C, with rate constants from plane-wave DFT: rev-vdW-DF2's structures and vibrations, and each functional's single points. The model has only the film's own surface and buries free carbon only where a quantity says so, so it can miss the decomposition that ends a real window. It assumes that by-products never return, so that an uphill cycle can run, that a dose of Si or B limits itself, and that just one layer of a compound film can react in a cycle, and mixes freely. It also assumes that H and a co-reactant's own species don't crowd the precursor's, though in DFT's layers they do. Many windows rest on that, so a note gives rev-vdW-DF2's value with shared crowding where it differs. Each cycle has its own list of steps, whose choice can change a carbon-bearing precursor's growth hundreds of times, and decide whether there is any. A full layer can jam, since a step's products need their whole size in it, which can give a false lack of growth. Growth can be very sensitive to those sizes: making one residue 7% smaller cut one cycle's a hundredfold, and giving fragments that differ only in H their own sizes, in place of one, moved some onsets by over 200 K, in several functionals alike. Growth counts as the film's where it's near its composition, the precursor doesn't go on depositing with its residues, and no one foreign solid stays favoured, with over one atom a nm² of its foreign elements on the face, through all the doses (in unlimited growth, the precursor's) of the last cycle, or of most of the last ones where they swing. One usually is after some dose, so a real film may be impure. Growth doesn't count as self-limited where a longer dose of the precursor, or of a co-reactant with Al or Zn, was found to raise the deposit steeply, to several layers. All four functionals put every checked deposition from a halide, a carbonyl or RuO4 too far uphill, by about half of its enthalpy's mean size, so a lack of growth, or etching, may be false even where they agree. This model missed our pass mark against published processes (70% of each outcome right, and temperatures within 50 K, better than guessing their median and 75% in order). So did an earlier version, whose cases guided its changes. It ran at its own doses, on flat faces, and is fitted to no case, but wasn't built blind to any. Growth counted, self-limited or not, at any temperature that the paper tried, unless one foreign solid stayed favoured. The figures are rev-vdW-DF2's. Its new cases are too few for a pass. Of 6 processes that grew the metal, it grew it in 3, but all of those are just old cases with one more dose. In 6 that grew an oxide or a nitride, it grew no metal, but nothing else either. For 7 precursors, its temperatures of decomposition were a mean 219 K from the published ones (42% of the absolute temperature; +162 K with its sign), or 120 K (23%; +40 K) if their carbon can become graphite, against 85 K for guessing their median. Many of the published ones are only upper bounds, and one is disputed. On the old cases, which are no test of the changes, it grew the metal in 19 of the 24 that did (RPBE in 4, and rev-vdW-DF2 in 2 if every adsorbate crowds every other), and wrongly in 3 of the 11 that didn't. It was off by 78 K (16%; +58 K) in 18 lowest reported temperatures of growth, against 47 K for guessing, and by 267 K (50%; +255 K) in 8 of decomposition, or 126 K (24%; +37 K) with graphite, against 86 K. Temperatures outside 50 to 650 °C count as those ends, and without graphite 9 of the 15 precursors didn't decompose below 650 °C. Most of the processes that grew the metal burn the ligands of Ru, Rh or Ir, and none confirms the model's growth from a chloride, or of a silicide or an aluminide. The model also missed our pass mark on published processes for Co, Cu, Ni, Pt, W and four nitrides, with no silicide or aluminide among them. They were listed beforehand, but the model was then changed after runs on closely related cycles, and a few weren't calculated. In rev-vdW-DF2 it grew the metal in 13 of 15 that did (7 if every adsorbate crowds every other, and 4 in RPBE), though two of those were only a Cu precursor's own decomposition. The count stayed at 13 until more of nitrogen's steps were added, which made it 14, but that came after these results had been seen, so the gain is no test. It grew the metal in just 2 of 12 more that had been set aside as poorer tests. It grew a conducting nitride in 2 of 10 that did, and only from 450 °C. Of 28 that gave an oxide, another nitride or nothing, it wrongly grew the conductor in 11 (4 with that crowding), and nothing in 14. With O₂ or O₃ as the only co-reactant, all 12 processes of Co, Cu, Ni and W really gave oxides, but it gave the metal in 7. It was off by a mean 122 K (23% of the absolute temperature; +89 K with its sign) in 11 lowest reported temperatures of growth, most of all on the nitrides, against 79 K for guessing their median. In 11 temperatures of decomposition, many only bounds and none on Cu or Ni, it was off by 264 K (51%; +264 K), or 135 K (26%; +84 K) with graphite, against 66 K. Those figures count as 650 °C the 2 that didn't grow below that, and the 7 that didn't decompose (1 with graphite)."], "members": [{"member": "C49-TiSi₂(021)", "note": "Up to 400 °C the film is etched as TiI3 (which is assumed to be as volatile as TiBr3) in only some functionals (400 °C in RPBE), so that may be their error.", "rev-vdW-DF2": 0.0, "r²SCAN+rVV10": 0.0, "optB88-vdW": 0.0, "RPBE": 0.0}, {"member": "C54-TiSi₂(111)", "note": "Near or below the simulated amounts of I* and Si*, DFT's layers rebuild the face or react, so their saturation is unsure, and a real face may go on reacting.", "rev-vdW-DF2": 0.0, "r²SCAN+rVV10": 0.0, "optB88-vdW": 0.0, "RPBE": 0.0}, {"member": "C54-TiSi₂(131)", "note": "With shared crowding, 0 K. Up to 400 °C the film is etched as TiI3 (which is assumed to be as volatile as TiBr3) in only some functionals (375 to 400 °C in RPBE), so that may be their error. Near or below the simulated amounts of Si*, DFT's layers rebuild the face or react, so their saturation is unsure, and a real face may go on reacting."}, {"member": "TiSi(210)", "rev-vdW-DF2": 0.0, "r²SCAN+rVV10": 0.0, "optB88-vdW": 0.0, "RPBE": 0.0}, {"member": "Ti₅Si₃(0001)", "note": "TiI3 (which is assumed to be as volatile as TiBr3) leaves as fast as its vapour pressure in the model allows at 200 °C in optB88-vdW. That rate is an upper bound, and the pressure can be several powers of ten off, so any etching, onset or end of growth there is unsure. At 275 °C in optB88-vdW the cycles don't settle, but swing, and their mean is given. Such swings need the model's uniform layer, and may not be real. Up to 400 °C the film is etched as TiI3 (which is assumed to be as volatile as TiBr3) in only some functionals (325 to 400 °C in RPBE), so that may be their error.", "rev-vdW-DF2": 0.0, "r²SCAN+rVV10": 0.0, "optB88-vdW": 0.0, "RPBE": 0.0}]}]}